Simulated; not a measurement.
{"formula": "TiMo5Si2", "space_group": "P-4m2", "property": "plasma frequency and Fermi velocity", "method": {"name": "r²SCAN", "program": "The DFT code and BoltzTraP2 26.3.1", "known_error": "In our tests on 28 metals, its plasma frequencies missed the measured ones by 13% in the median and were mostly too high, most of all in the magnets Fe and FeSn, at 1.7 and 2.6 times the measured."}, "notes": ["BoltzTraP2 interpolated the bands from 180 irreducible k-points. The sums over the Fermi surface are at 300 K, without spin–orbit coupling. The plasma frequency is Drude's, unscreened. All electrons are taken to have one mean free path λ, which isn't calculated. Correlations that make electrons heavier are left out."], "values": {"plasma_frequency_eV": 4.52, "rms_fermi_velocity_1e5_m_per_s": 5.15, "resistivity_times_mean_free_path_1e-16_ohm_m2": 12.7, "lowest_plasma_frequency_eV": 4.01, "highest_plasma_frequency_eV": 4.76, "resistivity_times_mean_free_path_along_best_axis_1e-16_ohm_m2": 11.6, "resistivity_times_mean_free_path_along_worst_axis_1e-16_ohm_m2": 16.0}, "structure": {"cell": {"a": 4.909, "c": 4.836}, "sites": [["Ti", "1a", 0, 0, 0], ["Mo", "1d", 0, 0, 0.5], ["Mo", "4k", 0.2506, 0.5, 0.2516], ["Si", "2g", 0, 0.5, 0.7542]], "relaxed_in": "r²SCAN", "starting_structure": "a guess, made by putting other elements into another crystal's structure, and relaxing or resizing it with learned potentials"}, "ground_state": {"method": "r²SCAN", "program": "dft", "energy_above_hull_meV_per_atom": 0, "magnetic_order": "none"}, "notes_on_the_results": {"notes": ["The plasma frequency is 4.76 eV in the ab plane and 4.01 along c, with a root mean square of 4.52. On their own k-mesh, these sums have 0.43 states per eV and atom at the Fermi level.", "The resistivity times λ is 11.6 × 10⁻¹⁶ Ω m² in the ab plane and 16.0 along c, with a harmonic mean of 12.7."]}, "run_times": {"this_property": ["r²SCAN single point with band energies, 2 runs (8 atoms, 360 k-points): 12 s (bands at 75 k-points) and 20 s (bands at 180 k-points) on 4 vCPUs (AMD EPYC).", "r²SCAN single point with band energies (8 atoms, 360 k-points, bands at 320 k-points): 13 s on 16 vCPUs (AMD EPYC).", "BoltzTraP2, band interpolation and Boltzmann transport, 2 runs (8 atoms, 6 bands): 4 s (75 irreducible k-points) and 4 s (180 irreducible k-points) on 4 vCPUs (AMD EPYC).", "Together these used 6.1 vCPU-minutes."]}}